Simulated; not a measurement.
{"property": "segregation of a dopant, solute or vacancy to a planar fault", "host": "Ti", "host_structure": "hcp", "fault": "top of the slip by 1/3[-1 2 -1 0] on (1 0 -1 0)", "guest": "Zn on a site of Ti", "series": ["Guests on sites of Ti at the top of the slip by 1/3[-1 2 -1 0] on (1 0 -1 0) in hcp Ti"], "definition": "A negative one means that the fault binds the guest. The crystal has slipped by 0.35 of the vector, where its energy is highest, so a negative one lowers the barrier to slip.", "method": "r²SCAN, with plane waves and PAW, in a fixed periodic cell of 144 sites, in which the faults lie 23 Å apart and the guest 11.0 Å from its images. The learned potential PET-MAD, which knows no charge, relaxed 15 starts, with the guest or its neighbours pushed off each site. r²SCAN relaxed every atom, from each ideal site, keeping each start's symmetry, with each atomic plane's centre held sideways. The plane waves faded out smoothly about a cutoff of 360 eV, with Gaussian smearing of 0.2 eV, and energies are taken to zero width. It was relaxed on 3×3×1 k-points, and its energy is on 6×6×2. The DFT code's search for lower electronic states ran on each final structure, on the coarser mesh, and included magnetic ones. PBEsol and RPBE repeated the main sites as single points on r²SCAN's structures, at 330 and 330 eV. The structures were scaled by 0.989 for PBEsol and 1.011 for RPBE, which brings the pure host to that functional's own volume. There is no spin–orbit coupling, and no vibration or temperature. Neighbours are listed out to 3.51 Å, or to 1.22 times the nearest one's distance if that is more.", "known_errors": "These segregation energies haven't been checked against measurements. Wider or longer cells, or denser k-meshes, moved the energies of ten substitutional solutes in nonmagnetic elemental metals by 0.005 eV (5%) on average, and at most by 0.02. Larger cells weren't tried in compounds. A search with three times the starts and no symmetry changed one of 13 cases drawn at random, none of them an interstitial, by over 0.01 eV. That was Ni in TiN, by 0.06, which can leave its site in several directions. A metal's expansion is an estimate, corrected by the finer mesh's stress and a guessed stiffness, and can differ by 0.05 Å from its relaxed structure's.", "doubts": ["Some of these results are doubtful; see the notes after them."], "segregation_energy_on_the_site_nearest_the_fault's_middle_eV": {"PBEsol": 0.255, "RPBE": 0.215}, "lowest_site_near_the_fault": {"height_ang": -1.85, "segregation_energy_eV": {"PBEsol": -0.098, "RPBE": -0.146}}, "clean_fault_r2SCAN": {"energy_mJ_per_m2": 294, "expansion_along_the_normal_ang": 0.18, "volume_for_each_site_ang3": 17.45}, "perfect_crystal_r2SCAN": {"space_group": "P6_3/mmc (194)", "unstrained_cell_to_which_the_indices_refer": {"a_ang": 2.936, "b_ang": 2.936, "c_ang": 4.639, "alpha": 90.0, "beta": 90.0, "gamma": 120.0}, "bulk_modulus_at_fixed_shape_and_sites_GPa": 117}, "structures_r2SCAN": {"about": "The atoms are those nearest the guest, in Å from it, with z along the fault's normal.", "cell_ang": [[5.872, -9.278, 0.0], [5.872, 9.278, 0.0], [0.44, 0.0, 23.067]], "at_a_height_of_-0.81_ang": ["Zn 0.000 0.000 0.000", "Ti 0.569 0.000 2.648", "Ti -2.824 0.000 0.111", "Ti 1.537 2.257 -0.918", "Ti 1.537 -2.257 -0.918", "Ti -1.333 0.000 -2.564", "Ti -1.342 2.352 -1.032", "Ti -1.342 -2.352 -1.032", "Ti 1.547 0.000 -2.561", "Ti -0.947 2.328 1.638", "Ti -0.947 -2.328 1.638", "Ti 3.099 0.000 0.202", "Ti 2.069 2.332 1.773", "Ti 2.069 -2.332 1.773", "Ti -2.419 0.000 2.763", "Ti 0.104 2.339 -3.485", "Ti 0.104 -2.339 -3.485", "Ti 3.497 0.000 2.803", "Ti 0.097 4.622 0.017", "Ti 0.097 -4.622 0.017", "Ti -3.863 -2.316 1.690", "Ti -3.863 2.316 1.690", "Ti 0.536 2.304 4.264", "Ti 0.536 -2.304 4.264", "Ti -4.263 -2.318 -0.965", "Ti -4.263 2.318 -0.965", "Ti -4.277 0.000 -2.526", "Ti -2.823 -2.319 -3.478", "Ti -2.823 2.319 -3.478", "Ti 0.107 0.000 -5.117"], "at_the_reference": ["Zn 0.000 0.000 0.000", "Ti 0.002 -2.295 -1.661", "Ti 0.002 2.295 -1.661", "Ti -1.446 -2.303 0.842", "Ti -1.446 2.303 0.842", "Ti 1.449 -2.303 0.841", "Ti 1.449 2.303 0.841", "Ti 1.420 0.000 2.528", "Ti -1.418 0.000 2.529", "Ti -2.908 0.000 -0.045", "Ti -1.486 0.000 -2.504", "Ti 2.911 0.000 -0.046", "Ti 1.490 0.000 -2.504", "Ti -2.959 -2.346 -1.703", "Ti -2.959 2.346 -1.703", "Ti 2.962 -2.347 -1.703", "Ti 2.962 2.347 -1.703", "Ti 0.001 -2.346 3.431", "Ti 0.001 2.346 3.431", "Ti 0.002 4.596 -0.011", "Ti 0.002 -4.596 -0.011", "Ti -1.465 -2.312 -4.217", "Ti -1.465 2.312 -4.217", "Ti 1.468 -2.313 -4.217", "Ti 1.468 2.313 -4.217", "Ti -2.927 -2.316 3.391", "Ti -2.927 2.316 3.391", "Ti 2.929 -2.316 3.391", "Ti 2.929 2.316 3.391", "Ti 4.401 -2.320 0.844"]}, "notes_on_the_results": {"doubts": ["r²SCAN gave the host's atoms moments of up to 0.66 μB, though it isn't a magnet, and magnetised the fault even without a guest. It tends to overstate metals' magnetism."]}, "run_times": ["r²SCAN relaxation of the perfect crystal, in the DFT code (2 atoms): 17 s on 8 vCPUs (AMD EPYC).", "r²SCAN single points of the perfect crystal, in the DFT code (18 atoms): 259 s on 8 vCPUs (AMD EPYC).", "r²SCAN relaxations and single points along a slip, in the DFT code, 2 runs (18 atoms): 1,032 to 3,156 s each on 16 vCPUs (AMD EPYC).", "a search of a guest's sites and forms on the learned potential PET-MAD (144 atoms): 40 s on 16 vCPUs (AMD EPYC).", "r²SCAN runs of the wide cell without a guest, in the DFT code, 2 runs (144 atoms): 82 to 595 s each on 16 vCPUs (AMD EPYC).", "r²SCAN relaxation and single point of a guest at one site, in the DFT code, 5 runs (144 atoms): 5,097 to 7,198 s each on 32 vCPUs (AMD EPYC, AMD EPYC 9755, Intel Xeon).", "PBEsol search for the perfect crystal's volume, in the DFT code (2 atoms): 5 s on 8 vCPUs (AMD EPYC).", "PBEsol single points on r²SCAN's structures, in the DFT code, 3 runs (144 atoms): 1,208 to 1,485 s each on 16 vCPUs (AMD EPYC 9755).", "RPBE search for the perfect crystal's volume, in the DFT code (2 atoms): 7 s on 8 vCPUs (AMD EPYC).", "RPBE single points on r²SCAN's structures, in the DFT code, 3 runs (144 atoms): 1,551 to 5,309 s each on 16 vCPUs (AMD EPYC 9755, Intel Xeon)."]}